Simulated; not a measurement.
{"subject": "Diffusion of C as an interstitial along the Σ5 (210)[001] symmetric tilt boundary of Al3Sc (L12)", "series": ["Interstitials diffusing along the Σ5 (210)[001] symmetric tilt boundary of Al3Sc (L12), in which the moving element changes", "Diffusion of C as an interstitial along grain boundaries of Al3Sc (L12), in which the boundary changes"], "method": "Plane-wave PAW r²SCAN, at a cutoff of 390 eV, with no spin–orbit coupling, zero-point energy, tunnelling or entropy. The periodic cell has 168 sites and one defect, 9.1 Å from its images. Its size is fixed, as are the atoms at its second boundary, 13.2 Å away. The perfect crystal's cell has 108 sites, and meshes that are about as dense. A learned potential proposed the defect's forms and the hops between them, some of several atoms at once, within about 4.5 Å of the boundary. An optimiser of ours then relaxed on r²SCAN's forces the forms that might be lowest, and the forms and saddles of the lowest routes, aiming at 0.03 eV/Å, on 3 k-points and with a Gaussian smearing of 0.25 eV. Those runs had no spin. Hops in which atoms pass from site to site in a ring round the cell, or that take an antisite about half its width from the rest of the defect, were left out. Each relaxed hop was traced from end to end, in steps that move no atom by more than about 1 Å, so a short one may have no points but its ends and its top. No frequencies were calculated. Each energy is a single point on 18 k-points, with a search for lower electronic states, extrapolated from a smearing of 0.15 eV. There the program solves a few k-points and interpolates to the rest, and the search's trials take a coarser mesh. The other methods are such single points on r²SCAN's deciding structures, on 18 k-points, scaled to their own volume of Al3Sc: PBEsol (390 eV, lengths × 0.9961) and RPBE (390 eV, lengths × 1.0128). Lengths, charges and moments are r²SCAN's. A route is a chain of hops that carries C on without end, at least partly along the named direction, and its migration barrier is its highest point over that defect's lowest form. Each migration barrier counts from the lowest state in its own cell, so where the boundary binds the mover it can have a higher one than the crystal and still carry more.", "known_errors": "In random cases without a gap, a second search, twice as hard and on another potential, changed the easiest direction's value by 0.03 eV on average (2% of the mean value), and by over 0.1 eV in 4 of 32, and the other direction's by 0.02 eV on average (1% of the mean value), and by over 0.1 eV in 3 of 32. In tests, mostly of metals' grain boundaries, a new search in a cell of about twice the area changed the easiest direction's value by 0.15 eV on average (8% of the mean value), and by over 0.1 eV in 7 of 12, and the other direction's by 0.13 eV on average (6% of the mean value), and by over 0.1 eV in 3 of 11. One ordered boundary or interface at 0 K isn't a real one, which is more disordered and has many routes.", "lab_check": "Too few measurements could be compared to pass or fail our migration barriers in conducting compounds. The mean error of r²SCAN was 1.56 eV for 3 loosely measured activation energies of guests in films of TiN (205% of their size, with all of ours too high). Such measurements disagree widely, and a film may have open gaps between its grains.", "clean_boundary": {"method": "r²SCAN", "crystal": "L12", "sigma": 5, "disorientation_deg": 36.87, "energy_J_m2": 0.9, "excess_volume_A": 0.41, "work_of_separation_J_m2": 2.28, "roomiest_hole_radius_A": 2.34, "roomiest_hole_radius_in_the_bulk_A": 2.04, "repeat_in_coincidence_cells": 1, "found_by": "A search of 1,721 trials on interatomic potentials, ranked by the learned PET-MAD, varied the grains' slide, the boundary's number of atoms and its repeat, at the crystal's composition. r²SCAN relaxed the lowest candidates, and this is the lowest of those that ended soundly, or the simplest that ties with it. Another form lies within 3% of its energy."}, "in_the_perfect_crystal": [{"defect": "C as an interstitial", "searched": {"PET-MAD": {"starts": 29, "forms": 3, "paths": 36}, "r²SCAN": {"forms": 3, "paths": 3}}, "forms": [{"form": "A", "C": {"neighbours_A": {"Al": [2.03, 2.03, 2.03, 2.03], "Sc": [2.17, 2.17]}, "next_atom_beyond_those_A": 3.58, "Voronoi_volume_A3": 8.9, "Bader_charge_e": -3.26}, "over_the_lowest_form_eV": {"r²SCAN": 0.0}}, {"form": "B", "C": {"neighbours_A": {"Al": [1.88, 1.88, 2.11, 2.12]}, "next_atom_beyond_those_A": 2.43, "Voronoi_volume_A3": 9.7, "Bader_charge_e": -3.13}, "over_the_lowest_form_eV": {"r²SCAN": 1.51}}], "main_hops": [{"hop": 1, "between_forms": ["B", "B"], "atoms_that_move_A": [["C", 1.8]], "C_at_the_top": {"neighbours_A": {"Al": [1.91, 2.13, 2.17, 2.17, 2.21]}, "next_atom_beyond_those_A": 2.99, "Voronoi_volume_A3": 10.8}, "top_over_its_two_ends_eV": {"r²SCAN": [0.3, 0.3]}, "top_over_the_lowest_form_eV": {"r²SCAN": 1.81}}, {"hop": 2, "between_forms": ["A", "B"], "atoms_that_move_A": [["C", 1.61]], "C_at_the_top": {"neighbours_A": {"Al": [1.87, 1.87, 2.37], "Sc": [2.14, 2.33]}, "next_atom_beyond_those_A": 2.91, "Voronoi_volume_A3": 10.5, "Bader_charge_e": -2.75}, "top_over_its_two_ends_eV": {"r²SCAN": [1.98, 0.47]}, "top_over_the_lowest_form_eV": {"r²SCAN": 1.98}}], "lowest_route_in_any_direction": {"hops_in_a_repeat": 3, "repeat_A": 4.09, "highest_hop": 2, "migration_barrier_eV": {"r²SCAN": 1.98, "PBEsol": 1.91, "RPBE": 1.75}}}], "at_the_boundary": [{"defect": "C as an interstitial", "searched": {"PET-MAD": {"starts": 75, "forms": 20, "paths": 208}, "r²SCAN": {"forms": 9, "paths": 7, "further_tops_looked_at": 5}}, "forms": [{"form": "A", "C": {"height_A": 3.01, "neighbours_A": {"Al": [2.0, 2.01, 2.01, 2.02], "Sc": [2.17, 2.17]}, "next_atom_beyond_those_A": 3.49, "Voronoi_volume_A3": 8.8}, "over_the_lowest_form_eV": {"r²SCAN": 0.0}}, {"form": "B", "C": {"height_A": 0.91, "neighbours_A": {"Al": [2.03, 2.07, 2.09, 2.1], "Sc": [2.22, 2.23]}, "next_atom_beyond_those_A": 3.2, "Voronoi_volume_A3": 9.7}, "over_the_lowest_form_eV": {"r²SCAN": 0.17}}, {"form": "C", "C": {"height_A": 0.02, "neighbours_A": {"Al": [2.03, 2.03, 2.07], "Sc": [2.23, 2.28]}, "next_atom_beyond_those_A": 3.0, "Voronoi_volume_A3": 11.4}, "over_the_lowest_form_eV": {"r²SCAN": 0.45}}, {"form": "D", "C": {"height_A": 0.47, "neighbours_A": {"Al": [1.92, 1.95, 1.95], "Sc": [2.25, 2.25]}, "next_atom_beyond_those_A": 3.13, "Voronoi_volume_A3": 10.7}, "over_the_lowest_form_eV": {"r²SCAN": 0.49}}, {"form": "E", "C": {"height_A": 1.01, "neighbours_A": {"Al": [1.98, 2.05, 2.06], "Sc": [2.21, 2.44, 2.46]}, "next_atom_beyond_those_A": 3.29, "Voronoi_volume_A3": 11.2}, "over_the_lowest_form_eV": {"r²SCAN": 0.59}}, {"form": "F", "C": {"height_A": 1.1, "neighbours_A": {"Al": [1.92, 1.95, 2.07, 2.1], "Sc": [2.2]}, "next_atom_beyond_those_A": 3.22, "Voronoi_volume_A3": 11.2}, "atoms_between_sites": ["Al", "C"], "over_the_lowest_form_eV": {"r²SCAN": 1.02}}, {"form": "G", "C": {"height_A": 1.5, "neighbours_A": {"Al": [1.87, 1.88, 1.92], "Sc": [2.36, 2.37]}, "next_atom_beyond_those_A": 3.4, "Voronoi_volume_A3": 11.8}, "over_the_lowest_form_eV": {"r²SCAN": 1.07}}], "main_hops": [{"hop": 1, "between_forms": ["D", "B"], "atoms_that_move_A": [["C", 1.21]], "C_at_the_top": {"height_A": 0.66, "neighbours_A": {"Al": [1.97, 2.01, 2.12], "Sc": [2.22, 2.22]}, "next_atom_beyond_those_A": 2.65, "Voronoi_volume_A3": 10.3}, "top_over_its_two_ends_eV": {"r²SCAN": [0.07, 0.39]}, "top_over_the_lowest_form_eV": {"r²SCAN": 0.56}}, {"hop": 2, "between_forms": ["E", "C"], "atoms_that_move_A": [["C", 1.4]], "C_at_the_top": {"height_A": 0.62, "neighbours_A": {"Al": [2.06, 2.22, 2.45, 2.58], "Sc": [2.38, 2.39, 2.45]}, "next_atom_beyond_those_A": 2.8, "Voronoi_volume_A3": 11.7}, "top_over_its_two_ends_eV": {"r²SCAN": [0.36, 0.49]}, "top_over_the_lowest_form_eV": {"r²SCAN": 0.95}}, {"hop": 3, "between_forms": ["G", "E"], "atoms_that_move_A": [["C", 1.29]], "C_at_the_top": {"height_A": 1.5, "neighbours_A": {"Al": [1.87, 1.88, 1.92], "Sc": [2.36, 2.37]}, "next_atom_beyond_those_A": 3.4, "Voronoi_volume_A3": 11.8}, "top": "Its higher end, as no barrier was found between the two.", "top_over_its_two_ends_eV": {"r²SCAN": [0.0, 0.48]}, "top_over_the_lowest_form_eV": {"r²SCAN": 1.07}}, {"hop": 4, "between_forms": ["F", "D"], "atoms_that_move_A": [["C", 2.35], ["Al", 0.84]], "C_at_the_top": {"height_A": 0.27, "neighbours_A": {"Al": [1.98, 2.02, 2.08]}, "next_atom_beyond_those_A": 2.29, "Voronoi_volume_A3": 12.1}, "top_over_its_two_ends_eV": {"r²SCAN": [0.19, 0.72]}, "top_over_the_lowest_form_eV": {"r²SCAN": 1.21}}, {"hop": 5, "between_forms": ["F", "B"], "atoms_that_move_A": [["C", 2.1]], "C_at_the_top": {"height_A": 0.92, "neighbours_A": {"Al": [2.06, 2.07, 2.08, 2.39, 2.63], "Sc": [2.3]}, "next_atom_beyond_those_A": 3.21, "Voronoi_volume_A3": 12.9}, "top_over_its_two_ends_eV": {"r²SCAN": [0.3, 1.15]}, "top_over_the_lowest_form_eV": {"r²SCAN": 1.32}}], "lowest_route_along_[001]": {"hops_in_a_repeat": 4, "repeat_A": {"[001]": 4.09, "[1-20]": 0.0}, "highest_hop": 3, "migration_barrier_eV": {"r²SCAN": 1.07, "PBEsol": 1.19, "RPBE": 1.0}}, "lowest_route_along_[1-20]": {"hops_in_a_repeat": 6, "repeat_A": {"[001]": 0.0, "[1-20]": 9.14}, "highest_hop": 5, "migration_barrier_eV": {"r²SCAN": 1.32, "PBEsol": 1.16, "RPBE": 1.16}}}], "result": {"in the perfect crystal": {"migration_barrier_eV": {"r²SCAN": 1.98, "PBEsol": 1.91, "RPBE": 1.75}}, "along [001]": {"migration_barrier_eV": {"r²SCAN": 1.07, "PBEsol": 1.19, "RPBE": 1.0}}, "along [1-20]": {"migration_barrier_eV": {"r²SCAN": 1.32, "PBEsol": 1.16, "RPBE": 1.16}}, "segregation_energy_eV_negative_if_bound": {"r²SCAN": -0.39, "PBEsol": -0.34, "RPBE": -0.35}, "easiest_top_over_the_lowest_state_in_the_perfect_crystal_eV": {"r²SCAN": 0.68, "PBEsol": 0.81, "RPBE": 0.65}, "easiest_direction_less_the_perfect_crystal_eV": {"r²SCAN": -0.91, "PBEsol": -0.75, "RPBE": -0.75}, "agreement": "The methods agree on the sign. In r²SCAN, PBEsol and RPBE the migration barrier is lower along the boundary. They span 0.16 eV, or 18% of the largest.", "with_the_segregation_energy_counted": {"about": "That difference plus the segregation energy is the change in the activation energy of the flux that this defect carries, while it's dilute and in equilibrium with the perfect crystal. A strongly bound one soon fills its sites, and then gains less. Another defect may carry more.", "easiest_direction_less_the_perfect_crystal_eV": {"r²SCAN": -1.3, "PBEsol": -1.09, "RPBE": -1.1}, "agreement": "The methods agree on the sign. In r²SCAN, PBEsol and RPBE that flux has a lower activation energy along the boundary. They span 0.21 eV, or 16% of the largest."}, "log10_rates": {"about": "The common logarithm of (kT/h) exp(−E/kT), per second, with that migration barrier as E. The prefactor is assumed, and entropies and correlation are left out, so it may be off by a few powers of ten. It's for a defect that is already there.", "at_100_C": {"easiest direction": {"r²SCAN": -1.6, "PBEsol": -2.8, "RPBE": -0.6, "spread": 2.2}, "perfect crystal": {"r²SCAN": -13.9, "PBEsol": -12.9, "RPBE": -10.7, "spread": 3.2}}, "at_400_C": {"easiest direction": {"r²SCAN": 5.1, "PBEsol": 4.5, "RPBE": 5.7, "spread": 1.2}, "perfect crystal": {"r²SCAN": -1.7, "PBEsol": -1.2, "RPBE": 0.0, "spread": 1.7}}}}, "structures": {"of": "C as an interstitial, at the boundary, relaxed in r²SCAN", "cell_A": [[12.2598, 0.0, 0.0], [0.0, 9.1379, 0.0], [0.0, 0.0, 26.415]], "boundary_at_z_A": 13.21, "symbols": "Al Sc Al Al Al Al Sc Al Al Sc Al Al Al Al Sc Al Al Sc Al Al Al Al Sc Al Al Al Sc Al Al Sc Al Al Al Al Sc Al Al Al Sc Al Al Sc Al Al Al Al Sc Al Al Sc Al Al Al Al Sc Al Al Sc Al Al Al Al Sc Al Al Al Sc Al Al Sc Al Al Al Al Sc Al Al Sc Al Al Al Al Sc Al Al Al Sc Al Al Sc Al Al Al Al Sc Al Al Sc Al Al Al Al Sc Al Al Sc Al Al Al Al Sc Al Al Al Sc Al Al Sc Al Al Al Al Sc Al Al Sc Al Al Al Al Sc Al Al Al Sc Al Al Sc Al Al Al Al Sc Al Al Sc Al Al Al Al Sc Al Al Sc Al Al Al Al Sc Al Al Al Sc Al Al Sc Al Al C", "lowest_form_A": [[2.04, 1.54, 0.22], [0.0, 8.48, 0.87], [2.04, 4.02, 1.26], [0.0, 2.27, 1.93], [0.0, 6.84, 24.49], [2.04, 8.59, 25.15], [0.0, 3.91, 25.54], [2.04, 6.11, 26.2], [6.13, 1.54, 0.22], [4.09, 8.48, 0.87], [6.13, 4.02, 1.26], [4.09, 2.27, 1.93], [4.09, 6.84, 24.49], [6.13, 8.59, 25.15], [4.09, 3.91, 25.54], [6.13, 6.11, 26.2], [10.22, 1.54, 0.22], [8.17, 8.48, 0.87], [10.22, 4.02, 1.26], [8.17, 2.27, 1.93], [8.17, 6.84, 24.49], [10.22, 8.59, 25.15], [8.17, 3.91, 25.54], [10.22, 6.11, 26.2], [2.04, 6.92, 2.26], [2.04, 0.46, 2.86], [0.0, 5.03, 2.98], [0.0, 7.8, 3.83], [2.04, 3.2, 3.89], [0.0, 1.39, 4.74], [2.04, 5.93, 4.83], [2.04, 8.7, 5.67], [0.0, 4.11, 5.71], [2.04, 2.25, 6.6], [-0.0, 6.85, 6.62], [-0.04, 0.46, 7.47], [2.04, 5.0, 7.59], [2.04, 7.78, 8.4], [-0.01, 3.17, 8.47], [2.04, 1.39, 9.34], [-0.02, 5.89, 9.39], [-0.13, 8.69, 10.23], [2.04, 4.12, 10.35], [2.04, 6.85, 10.98], [-0.02, 2.32, 11.3], [2.04, 0.52, 11.95], [0.02, 5.25, 12.34], [2.04, 3.03, 12.96], [2.04, 7.58, 13.5], [0.0, 0.66, 14.08], [2.04, 5.11, 14.5], [0.01, 6.87, 15.15], [2.04, 2.23, 15.44], [2.04, 8.69, 16.09], [-0.0, 4.12, 16.2], [0.01, 1.35, 17.04], [2.04, 5.95, 17.1], [-0.0, 7.76, 17.96], [2.04, 3.22, 18.03], [2.04, 0.46, 18.87], [0.0, 5.03, 18.92], [2.04, 6.86, 19.82], [0.0, 2.29, 19.82], [-0.0, 8.68, 20.71], [2.04, 4.12, 20.77], [2.04, 1.36, 21.61], [-0.0, 5.96, 21.68], [2.04, 7.77, 22.54], [0.0, 3.23, 22.59], [-0.0, 0.46, 23.44], [2.04, 5.03, 23.56], [2.04, 2.36, 24.16], [6.13, 6.92, 2.25], [6.13, 0.46, 2.86], [4.08, 5.03, 2.98], [4.08, 7.79, 3.83], [6.13, 3.2, 3.88], [4.08, 1.39, 4.74], [6.13, 5.92, 4.81], [6.13, 8.68, 5.64], [4.08, 4.11, 5.71], [6.13, 2.28, 6.59], [4.09, 6.85, 6.62], [4.13, 0.46, 7.47], [6.13, 5.02, 7.55], [6.17, 7.76, 8.38], [4.09, 3.17, 8.47], [6.17, 1.4, 9.33], [4.1, 5.89, 9.38], [4.21, 8.68, 10.24], [6.13, 4.1, 10.34], [6.16, 6.74, 10.95], [4.1, 2.32, 11.3], [6.17, 0.61, 11.98], [4.07, 5.25, 12.34], [6.13, 3.06, 13.01], [6.12, 7.62, 13.4], [4.09, 0.66, 14.08], [6.12, 5.15, 14.48], [4.08, 6.87, 15.15], [6.12, 2.22, 15.48], [6.13, 8.69, 16.07], [4.09, 4.12, 16.2], [4.08, 1.35, 17.04], [6.13, 5.95, 17.1], [4.09, 7.76, 17.96], [6.13, 3.22, 18.03], [6.13, 0.46, 18.86], [4.08, 5.03, 18.92], [6.13, 6.86, 19.82], [4.09, 2.29, 19.82], [4.09, 8.68, 20.71], [6.13, 4.12, 20.77], [6.13, 1.36, 21.6], [4.09, 5.96, 21.68], [6.13, 7.77, 22.54], [4.09, 3.23, 22.59], [4.09, 0.46, 23.44], [6.13, 5.03, 23.56], [6.13, 2.36, 24.16], [10.22, 6.92, 2.25], [10.22, 0.46, 2.86], [8.17, 5.03, 2.97], [8.17, 7.79, 3.82], [10.22, 3.2, 3.88], [8.17, 1.38, 4.74], [10.22, 5.92, 4.81], [10.22, 8.68, 5.64], [8.17, 4.11, 5.69], [10.21, 2.28, 6.6], [8.17, 6.84, 6.58], [8.17, 0.46, 7.5], [10.22, 5.02, 7.55], [10.18, 7.76, 8.38], [8.17, 3.19, 8.44], [10.17, 1.4, 9.33], [8.17, 5.9, 9.36], [8.17, 8.68, 10.25], [10.21, 4.1, 10.34], [10.18, 6.74, 10.95], [8.17, 2.34, 11.28], [10.18, 0.61, 11.97], [8.17, 5.23, 12.36], [10.2, 3.06, 13.01], [10.22, 7.62, 13.4], [8.17, 0.67, 14.11], [10.23, 5.15, 14.48], [8.17, 6.88, 15.13], [10.22, 2.22, 15.48], [10.23, 8.69, 16.07], [8.17, 4.13, 16.18], [8.17, 1.36, 17.05], [10.22, 5.95, 17.1], [8.17, 7.76, 17.95], [10.21, 3.22, 18.03], [10.22, 0.46, 18.86], [8.17, 5.03, 18.92], [10.21, 6.86, 19.82], [8.17, 2.29, 19.82], [8.17, 8.69, 20.71], [10.22, 4.12, 20.77], [10.22, 1.36, 21.6], [8.17, 5.96, 21.67], [10.21, 7.77, 22.54], [8.17, 3.23, 22.59], [8.17, 0.46, 23.44], [10.21, 5.03, 23.56], [10.22, 2.36, 24.16], [2.04, 8.71, 10.19]], "top_of_the_easiest_route_A": [[2.04, 1.54, 0.22], [0.0, 8.48, 0.87], [2.04, 4.02, 1.26], [0.0, 2.27, 1.93], [0.0, 6.84, 24.49], [2.04, 8.59, 25.15], [0.0, 3.91, 25.54], [2.04, 6.11, 26.2], [6.13, 1.54, 0.22], [4.09, 8.48, 0.87], [6.13, 4.02, 1.26], [4.09, 2.27, 1.93], [4.09, 6.84, 24.49], [6.13, 8.59, 25.15], [4.09, 3.91, 25.54], [6.13, 6.11, 26.2], [10.22, 1.54, 0.22], [8.17, 8.48, 0.87], [10.22, 4.02, 1.26], [8.17, 2.27, 1.93], [8.17, 6.84, 24.49], [10.22, 8.59, 25.15], [8.17, 3.91, 25.54], [10.22, 6.11, 26.2], [2.04, 6.93, 2.25], [2.04, 0.46, 2.85], [-0.0, 5.03, 2.97], [-0.0, 7.79, 3.82], [2.04, 3.2, 3.87], [-0.0, 1.38, 4.74], [2.04, 5.92, 4.8], [2.04, 8.69, 5.65], [-0.0, 4.11, 5.7], [2.04, 2.28, 6.59], [-0.01, 6.85, 6.58], [-0.0, 0.45, 7.51], [2.04, 5.02, 7.55], [2.04, 7.76, 8.34], [-0.01, 3.19, 8.44], [2.04, 1.38, 9.24], [-0.05, 5.9, 9.35], [0.16, 8.65, 10.36], [2.04, 3.98, 10.37], [2.04, 6.53, 10.82], [-0.06, 2.34, 11.29], [2.04, 0.9, 11.95], [-0.05, 5.14, 12.32], [2.04, 3.14, 13.1], [2.04, 7.67, 13.55], [-0.04, 0.75, 14.12], [2.04, 5.25, 14.47], [-0.01, 6.91, 15.14], [2.04, 2.23, 15.51], [2.04, 8.72, 16.07], [0.01, 4.14, 16.17], [-0.01, 1.37, 17.05], [2.04, 5.98, 17.09], [-0.0, 7.78, 17.97], [2.04, 3.25, 18.03], [2.04, 0.48, 18.87], [0.0, 5.05, 18.91], [2.04, 6.87, 19.82], [-0.0, 2.31, 19.82], [-0.0, 8.7, 20.72], [2.04, 4.13, 20.77], [2.04, 1.37, 21.61], [0.0, 5.97, 21.67], [2.04, 7.78, 22.54], [0.0, 3.24, 22.59], [0.0, 0.46, 23.45], [2.04, 5.04, 23.56], [2.04, 2.36, 24.16], [6.13, 6.93, 2.25], [6.13, 0.46, 2.86], [4.09, 5.03, 2.97], [4.09, 7.79, 3.82], [6.13, 3.2, 3.88], [4.09, 1.38, 4.74], [6.14, 5.92, 4.8], [6.13, 8.68, 5.65], [4.09, 4.11, 5.7], [6.13, 2.28, 6.6], [4.1, 6.85, 6.58], [4.09, 0.45, 7.51], [6.14, 5.02, 7.54], [6.11, 7.78, 8.41], [4.09, 3.19, 8.44], [6.11, 1.36, 9.34], [4.13, 5.9, 9.34], [3.92, 8.64, 10.36], [6.15, 4.11, 10.33], [6.11, 6.79, 10.96], [4.14, 2.34, 11.29], [6.12, 0.56, 11.94], [4.13, 5.15, 12.32], [6.16, 3.04, 13.01], [6.11, 7.62, 13.43], [4.13, 0.75, 14.12], [6.14, 5.15, 14.48], [4.1, 6.91, 15.14], [6.14, 2.25, 15.48], [6.14, 8.71, 16.08], [4.08, 4.14, 16.17], [4.1, 1.37, 17.05], [6.13, 5.97, 17.1], [4.09, 7.78, 17.97], [6.13, 3.24, 18.03], [6.13, 0.48, 18.87], [4.08, 5.05, 18.91], [6.13, 6.87, 19.82], [4.09, 2.31, 19.82], [4.09, 8.7, 20.72], [6.13, 4.13, 20.77], [6.13, 1.37, 21.61], [4.09, 5.97, 21.67], [6.13, 7.78, 22.54], [4.08, 3.24, 22.59], [4.09, 0.46, 23.45], [6.13, 5.04, 23.56], [6.13, 2.36, 24.16], [10.22, 6.92, 2.25], [10.21, 0.46, 2.86], [8.17, 5.03, 2.97], [8.17, 7.79, 3.83], [10.21, 3.2, 3.88], [8.17, 1.38, 4.76], [10.21, 5.92, 4.8], [10.22, 8.68, 5.65], [8.17, 4.11, 5.7], [10.22, 2.28, 6.6], [8.17, 6.86, 6.6], [8.17, 0.45, 7.51], [10.21, 5.02, 7.54], [10.23, 7.78, 8.41], [8.17, 3.18, 8.46], [10.23, 1.36, 9.34], [8.17, 5.92, 9.38], [8.17, 8.68, 10.24], [10.19, 4.11, 10.33], [10.22, 6.79, 10.96], [8.17, 2.29, 11.27], [10.22, 0.56, 11.94], [8.17, 5.22, 12.33], [10.18, 3.04, 13.01], [10.23, 7.62, 13.43], [8.17, 0.7, 14.08], [10.21, 5.15, 14.48], [8.17, 6.89, 15.14], [10.2, 2.25, 15.48], [10.21, 8.71, 16.08], [8.17, 4.15, 16.2], [8.17, 1.37, 17.05], [10.22, 5.97, 17.1], [8.17, 7.77, 17.96], [10.22, 3.24, 18.03], [10.21, 0.48, 18.87], [8.17, 5.05, 18.92], [10.22, 6.87, 19.82], [8.17, 2.31, 19.82], [8.17, 8.7, 20.72], [10.22, 4.13, 20.77], [10.22, 1.37, 21.61], [8.17, 5.97, 21.68], [10.22, 7.78, 22.54], [8.17, 3.24, 22.59], [8.17, 0.46, 23.45], [10.21, 5.04, 23.56], [10.22, 2.36, 24.16], [2.04, 8.18, 11.71]]}, "run_times": ["search for forms and paths on the learned potential PET-MAD (169 atoms): 3,148 s on 16 vCPUs (AMD EPYC).", "r²SCAN relaxations of forms, paths and saddles in the DFT code, 25 runs (109 to 169 atoms): 111 to 2,695 s each on 8 vCPUs (Intel Xeon).", "search for forms and paths on the learned potential PET-MAD, 11 runs (109 to 169 atoms): 2 to 1,370 s each on 8 vCPUs (AMD EPYC, Intel Xeon).", "r²SCAN single point, with a search for lower electronic states, in the DFT code, 11 runs (169 atoms): 27 to 38 s each on one H100.", "PBEsol stresses of the perfect crystal, for its lattice, in the DFT code (4 atoms): 5 s on 16 vCPUs (AMD EPYC).", "PBEsol single point, with a search for lower electronic states, in the DFT code, 4 runs (168 to 169 atoms): 222 to 621 s each on 16 vCPUs (AMD EPYC, Intel Xeon).", "RPBE stresses of the perfect crystal, for its lattice, in the DFT code (4 atoms): 5 s on 16 vCPUs (AMD EPYC).", "RPBE single point, with a search for lower electronic states, in the DFT code, 4 runs (168 to 169 atoms): 248 to 352 s each on 16 vCPUs (AMD EPYC, AMD EPYC 9R45, Intel Xeon).", "r²SCAN single point, with a search for lower electronic states, in the DFT code (168 atoms): 586 s on 16 vCPUs (Intel Xeon).", "r²SCAN single point, with a search for lower electronic states, in the DFT code, 5 runs (108 to 109 atoms): 319 to 663 s each on 8 vCPUs (AMD EPYC, Intel Xeon).", "PBEsol single point, with a search for lower electronic states, in the DFT code, 3 runs (108 to 109 atoms): 110 to 201 s each on 8 vCPUs (AMD EPYC, Intel Xeon).", "RPBE single point, with a search for lower electronic states, in the DFT code, 3 runs (108 to 109 atoms): 113 to 221 s each on 8 vCPUs (AMD EPYC, Intel Xeon)."]}